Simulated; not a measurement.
{"reaction": "Al(CH3)3 + Si2H6 → Al(SiH3)(CH3)2 + SiH3CH3", "what": "Silylation in the gas: CH3 on Al changes places with SiH3 on the Si of Si2H6.", "about": "One reaction of two uncharged molecules in the gas. The first is a precursor for atomic layer or chemical vapour deposition, a fragment of one or the product of its earlier exchanges, and the other a co-reactant, etchant, by-product or radical that it may meet. Such reactions run where doses overlap, and are only analogues of those on a surface. The reaction was listed by rule, so the same pair may react faster in another way, and its molecules may never have been made. Each is taken as a monomer, though some, such as BH3 and many of Al's, dimerise. Formulas show which atoms are joined, and no multiple bonds.", "method": {"program": "PySCF 2.15.1, in Gaussian basis sets with density fitting. Elements beyond Kr have scalar-relativistic core potentials, and lighter ones no relativity.", "search": "The learned potential OrbMol-v2 searched each molecule's shapes, conformers and spins. It sought the path from random guesses with the bonds half made, and by drawing the free molecules together, and followed each saddle down on both sides. Isomers of one complex are taken to interconvert freely.", "structures": "The lowest few forms of each molecule and the lowest path's saddles were relaxed in ωB97X-D3(BJ), in def2-TZVP with def2-SVP on C and H. So were that path's intermediates, and the reactants' complex and the deepest one where the potential binds them by over 34 kJ/mol, in one whole spin. That functional also gave the harmonic vibrations (by finite differences), the dipoles, the Mayer bond orders and the Hirshfeld charges, whose free atoms are spherical, spin-restricted Hartree–Fock ones.", "energies": "Single points on those structures in def2-TZVPD, with no counterpoise correction. ωB97M-V is the main method, and each molecule has the spin that is lowest in it. Open shells are unrestricted, and so is a singlet saddle, pair's complex or molecule with a partly filled d shell, where ωB97X-D3(BJ) finds that lower. Those states were tested for stability only in that functional, from which the others start. The d⁰ molecules of Cr, Ru and Os were tested too, unless a doubt says otherwise, but are taken as open shells only where all four functionals prefer that by 8 kJ/mol or more, since exact exchange favours it. Other singlet molecules are restricted and untested. r²SCAN has no exact exchange, and usually puts barriers too low. Spin–orbit coupling is left out, but for the levels of free O, OH and halogen atoms, which are from separate first-order PBE0 runs in our DFT code.", "CCSD(T)": "On restricted Hartree–Fock orbitals with a frozen core, in def2-TZVPP, plus MP2's change on going to def2-QZVPP. It isn't extrapolated to a complete basis. Transition metals' outer s and p shells, and the d shells of Ga to Br and In to I, are correlated in these valence bases with no counterpoise correction, which overbinds their saddles and complexes (by up to 26 kJ/mol, or 39%, in a few tests in MP2).", "thermal_terms": "Ideal gases at 1 bar, of rigid rotors with unscaled harmonic vibrations, each in one conformer. The entropy of modes under about 100 cm⁻¹ is damped by Grimme's formula. All the methods share these terms.", "rates": "Transition-state theory from the free reactants over each saddle, with Eckart's tunnelling. That is in series with their meeting, as hard spheres 5 Å across, and with the products' parting, by detailed balance with such a meeting (or for a single product, with its falling apart at kT/h). They're forward rates, in the limit of high pressure, with any complex in a steady state. An error of 10 kJ/mol changes one eightfold at 300 °C. The shared entropies' error can be tenfold too, and isn't in the spread."}, "known_errors": ["Against measurements on small molecules, ωB97M-V missed three of our five marks. Its reaction enthalpies are off by 7 kJ/mol on average (8%) in 27 cases with no transition metal, which passed, and by 20 (24%) in 14 with one, which missed. Its 16 rates of abstraction are off threefold on average, which passed. Its 12 other rates are off twentyfold, and their changes between like cases by 106%, which missed. The worst are its only two of transition metals: Ti(NMe2)4 with NH3 is ten million times too slow, for no known reason, and Fe(CO)4 with H2, which changes spin, 20,000 times too fast. Its 20 activation energies are off by 7 kJ/mol (42%), which missed. In that order CCSD(T), which lacks that Ti case, is off by 6%, 16%, elevenfold, eightfold and 21%. Four more cases have no calculated rate. Nearly all the rates are of silanes and germanes, and none is of Mo, W, Ru, Rh or Ir, nor of an exchange between centres, a silylation, an addition to an oxo or a transfer of O.", "In 47 random cases with a rate, most of them small, a separate search from other random starts gave one over ten times higher in 1 (2%), by 300,000 times, and over ten times lower in 2.", "DFT refines only the potential's lowest saddle for a stage, unless that fails. "], "molecules": {"Al(CH3)3": {"spin": "singlet", "reacting_bonds": ["Al–C 1.96 Å, order 1.05"], "dipole_D": 0.01, "symmetry_number": 6}, "Si2H6": {"spin": "singlet", "reacting_bonds": ["Si–Si 2.33 Å, order 0.95"], "charges_e": ["Si +0.20"], "dipole_D": 0.0, "symmetry_number": 6}, "Al(SiH3)(CH3)2": {"spin": "singlet", "reacting_bonds": ["Al–Si 2.45 Å, order 0.90"], "charges_e": ["Al +0.51"], "dipole_D": 1.45, "symmetry_number": 2}, "SiH3CH3": {"spin": "singlet", "reacting_bonds": ["Si–C 1.87 Å, order 1.10"], "charges_e": ["Si +0.31"], "dipole_D": 0.83, "symmetry_number": 3}}, "reaction_enthalpy_at_298_K_kJ_mol": {"ωB97M-V": 1.9, "PW6B95-D3(BJ)": -0.1, "PBE0-D3(BJ)": -1.0, "r²SCAN-D4": 1.8, "CCSD(T)": -0.1, "range": "2.9 kJ/mol, of values near zero", "signs": "too near zero to tell"}, "of_which_zero_point_kJ_mol": 3.2, "reaction_entropy_at_298_K_J_mol_K": 13.9, "ωB97M-V_reaction_free_energy_at_1_bar_kJ_mol": {"100 °C": -3.2, "200 °C": -4.3, "300 °C": -5.4, "400 °C": -6.4}, "paths": [{"whole_spin": "singlet", "tries": 152, "path": "The lowest found. A lower one may exist.", "stages": [{"saddle_between": "the reactants' complex and the products' complex, by descents on the potential, whose saddle is like this one", "imaginary_mode_cm-1": "333i", "enthalpy_over_the_free_reactants_at_298_K_kJ_mol": {"ωB97M-V": 127.9, "PW6B95-D3(BJ)": 111.7, "PBE0-D3(BJ)": 106.2, "r²SCAN-D4": 109.5, "CCSD(T)": 135.1, "range": "28.9 kJ/mol, 24% of their mean size", "signs": "agree"}, "of_which_zero_point_kJ_mol": 14.3, "entropy_at_298_K_J_mol_K": -182.2, "parting": ["Al–C 2.12 Å, order 0.54", "Si–Si 2.63 Å, order 0.56"], "forming": ["Al–Si 2.50 Å, order 0.46", "Si–C 2.17 Å, order 0.60"], "other_bonds_between_the_two": ["Al–Si 2.61 Å, order 0.32"], "charge_on_the_first_reactants_atoms_e": 0.01, "structure_Å": "Al 0.00 0.00 0.00; C 0.87 1.92 -0.21; H 1.35 2.46 -1.04; H -0.21 2.05 -0.41; H 1.07 2.45 0.73; C -0.84 -0.43 -1.71; H -1.22 -1.47 -1.73; H -0.14 -0.31 -2.55; H -1.71 0.23 -1.90; C -0.86 0.12 1.75; H -0.14 0.38 2.55; H -1.65 0.89 1.76; H -1.33 -0.83 2.04; Si 1.65 -1.83 0.43; H 2.49 -2.45 -0.62; H 0.39 -2.64 0.52; H 2.29 -1.90 1.77; Si 2.53 0.53 -0.32; H 3.27 1.77 0.08; H 2.54 0.33 -1.79; H 3.53 -0.45 0.24"}]}], "rates": {"°C": [100, 200, 300, 400], "log10_rate_constant_cm3_per_molecule_and_s": {"ωB97M-V": [-33.7, -29.7, -27.1, -25.2], "PW6B95-D3(BJ)": [-31.5, -27.9, -25.6, -23.9], "PBE0-D3(BJ)": [-30.7, -27.3, -25.1, -23.5], "r²SCAN-D4": [-31.2, -27.7, -25.4, -23.7], "CCSD(T)": [-34.7, -30.5, -27.7, -25.7], "range": [4.0, 3.2, 2.6, 2.2]}, "ωB97M-V_log10_chance_per_collision": [-24.3, -20.4, -17.7, -15.9], "ωB97M-V_limited_at_300_°C_by": "a saddle", "ωB97M-V_tunnelling_factor_at_the_highest_saddle": [1.1, 1.0, 1.0, 1.0]}, "run_times": ["search over shapes, conformers and spins, with the learned potential OrbMol-v2, 4 runs (8 to 13 atoms): 14 to 30 s each on 4 vCPUs (AMD EPYC, Intel Xeon).", "ωB97X-D3(BJ) relaxations and vibrations, and single points in four functionals, in PySCF, 4 runs (8 to 13 atoms): 60 to 394 s each on 4 vCPUs (AMD EPYC).", "search for a reaction's path, with the learned potential OrbMol-v2, 2 runs (21 atoms): 788 to 795 s each on 16 vCPUs (AMD EPYC).", "ωB97X-D3(BJ) saddle search and vibrations, and single points in four functionals, in PySCF (21 atoms): 889 s on 8 vCPUs (AMD EPYC).", "CCSD(T) in a triple-zeta basis, and MP2 in that and a quadruple-zeta one, in PySCF (21 atoms): 1,964 s on 16 vCPUs (AMD EPYC).", "CCSD(T) in a triple-zeta basis, and MP2 in that and a quadruple-zeta one, in PySCF, 2 runs (13 atoms): 398 to 442 s each on 8 vCPUs (AMD EPYC).", "CCSD(T) in a triple-zeta basis, and MP2 in that and a quadruple-zeta one, in PySCF, 2 runs (8 atoms): 39 to 59 s each on 4 vCPUs (AMD EPYC)."]}